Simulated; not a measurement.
{"material": "amorphous Si₆₉Ta₂₁Al₁₀ oxynitride with 20% N", "family": "silicate, aluminate and oxynitride glasses", "design": {"Al": 10, "Mg": 0, "Sr": 0, "La": 0, "Y": 0, "Sc": 0, "Ta": 21, "Ti": 0, "nitrogen": 20}, "nominal_atomic_percent": {"Si": 24.06, "Ta": 7.32, "Al": 3.49, "O": 52.11, "N": 13.03}, "method": "One small cell of this glass, which a learned potential quenched from the melt. r²SCAN in the DFT code relaxed the atoms without spin, in a cell whose volume the potential had set, and HSE06 was run on the result. A gap lies between a cell's highest filled and lowest empty levels at Γ, so tail and defect states count. The formation energy is from the elements' crystals and O₂ and N₂ molecules, with no correction. The quench is many orders of magnitude faster than any real melt's, and the glass has no hydrogen or pores, so a deposited film may be denser or lighter. This composition may crystallise, unmix or lose nitrogen when it is really melted.", "check_against_measurements": "None of these values has been checked against measurements.", "atoms_in_the_cell": {"Al": 3, "N": 11, "O": 43, "Si": 20, "Ta": 6}, "shows_crystalline_order": false, "formation_energy_ev_per_atom": -2.479, "r2scan_gap_ev": 3.193, "hse06_gap_ev": 4.102, "relaxation": {"converged": true, "steps": 7, "energy_change_ev": -0.209, "largest_force_left_ev_per_angstrom": 0.034}, "structure_from_the_learned_potential": {"cubic_cell_side_angstrom": 10.617, "positions_angstrom": {"Al": [[7.689, 7.745, 3.064], [7.074, 10.132, 7.744], [1.47, 2.039, 7.07]], "N": [[0.15, 3.384, 0.387], [4.188, 1.289, 3.24], [6.742, 1.207, 4.153], [8.083, 1.029, 6.828], [4.624, 9.338, 1.45], [2.208, 6.022, 9.142], [2.099, 10.19, 2.16], [5.289, 10.479, 7.02], [7.533, 9.655, 2.48], [10.38, 6.889, 10.109], [0.385, 0.509, 7.241]], "O": [[4.596, 7.011, 5.266], [9.686, 9.099, 0.758], [9.481, 1.772, 9.216], [2.163, 8.482, 10.552], [1.611, 5.127, 1.734], [9.308, 1.014, 1.189], [9.7, 8.826, 6.098], [10.116, 9.93, 3.051], [8.734, 9.929, 8.487], [6.973, 8.589, 6.775], [8.836, 6.864, 7.444], [3.309, 0.22, 10.353], [2.226, 2.456, 1.867], [9.816, 4.831, 8.627], [6.361, 3.459, 2.708], [7.573, 6.064, 9.599], [2.34, 6.084, 4.149], [1.411, 1.281, 4.032], [5.862, 1.799, 0.781], [4.314, 4.38, 4.405], [5.915, 4.444, 0.303], [0.887, 7.636, 2.239], [8.108, 3.153, 0.549], [5.35, 7.019, 0.098], [6.339, 10.203, 9.456], [3.489, 7.0, 1.983], [8.062, 7.365, 4.733], [0.186, 3.461, 3.199], [8.904, 6.955, 2.03], [3.202, 5.397, 6.674], [9.378, 1.752, 4.486], [1.536, 3.157, 8.44], [1.052, 8.294, 8.084], [6.091, 7.267, 2.604], [4.986, 5.382, 8.726], [4.156, 7.631, 7.874], [5.341, 2.478, 6.01], [3.067, 1.513, 6.791], [1.252, 8.916, 4.586], [2.855, 9.323, 6.344], [4.939, 1.979, 8.613], [0.688, 3.007, 5.842], [5.178, 9.348, 4.447]], "Si": [[2.519, 1.147, 2.826], [5.994, 5.745, 9.959], [10.002, 7.556, 1.064], [8.367, 7.88, 6.228], [3.654, 5.705, 5.121], [4.961, 7.628, 1.551], [9.407, 0.667, 7.953], [1.039, 3.575, 1.83], [6.604, 3.252, 1.117], [1.372, 7.517, 9.469], [9.048, 6.262, 8.926], [0.272, 2.4, 4.437], [9.036, 10.161, 1.843], [3.646, 6.097, 8.098], [8.03, 1.279, 5.207], [0.953, 9.265, 3.073], [4.631, 1.425, 7.049], [9.421, 2.273, 0.149], [3.015, 9.612, 0.809], [2.136, 6.412, 2.585]], "Ta": [[5.099, 0.77, 10.013], [0.847, 4.48, 9.438], [4.624, 8.752, 6.326], [5.255, 2.668, 4.098], [0.883, 9.365, 6.514], [5.739, 10.342, 3.064]]}}, "structure_relaxed_by_dft": {"cubic_cell_side_angstrom": 10.617, "positions_angstrom": {"Al": [[7.688, 7.702, 3.075], [7.055, 10.132, 7.735], [1.438, 2.052, 7.079]], "N": [[0.151, 3.379, 0.395], [4.183, 1.305, 3.263], [6.732, 1.226, 4.157], [8.081, 0.99, 6.817], [4.628, 9.325, 1.445], [2.212, 6.011, 9.129], [2.086, 10.204, 2.155], [5.27, 10.48, 7.017], [7.554, 9.62, 2.477], [10.414, 6.856, 10.108], [0.362, 0.504, 7.246]], "O": [[4.534, 7.047, 5.234], [9.697, 9.091, 0.72], [9.464, 1.796, 9.203], [2.167, 8.471, 10.56], [1.605, 5.122, 1.718], [9.315, 0.998, 1.173], [9.725, 8.842, 6.139], [10.108, 9.906, 3.04], [8.701, 9.943, 8.535], [7.007, 8.593, 6.782], [8.866, 6.873, 7.449], [3.294, 0.227, 10.375], [2.21, 2.459, 1.884], [9.801, 4.823, 8.625], [6.348, 3.495, 2.695], [7.589, 6.062, 9.601], [2.319, 6.061, 4.138], [1.409, 1.286, 4.048], [5.91, 1.786, 0.797], [4.294, 4.377, 4.394], [5.92, 4.438, 0.288], [0.891, 7.644, 2.247], [8.122, 3.16, 0.552], [5.363, 7.02, 0.085], [6.295, 10.21, 9.438], [3.499, 6.957, 1.957], [8.105, 7.367, 4.743], [0.182, 3.465, 3.217], [8.904, 6.934, 1.999], [3.231, 5.371, 6.668], [9.386, 1.723, 4.484], [1.482, 3.208, 8.446], [1.079, 8.303, 8.088], [6.095, 7.219, 2.595], [5.006, 5.387, 8.711], [4.131, 7.635, 7.855], [5.297, 2.492, 6.015], [3.037, 1.531, 6.828], [1.256, 8.948, 4.592], [2.869, 9.376, 6.325], [4.929, 1.955, 8.625], [0.667, 3.013, 5.844], [5.292, 9.343, 4.44]], "Si": [[2.514, 1.154, 2.845], [6.0, 5.743, 9.954], [10.006, 7.546, 1.052], [8.384, 7.893, 6.233], [3.654, 5.712, 5.106], [4.97, 7.62, 1.55], [9.377, 0.66, 7.968], [1.022, 3.577, 1.848], [6.615, 3.256, 1.125], [1.395, 7.509, 9.463], [9.048, 6.265, 8.918], [0.258, 2.396, 4.446], [9.052, 10.143, 1.816], [3.662, 6.089, 8.081], [8.029, 1.279, 5.206], [0.963, 9.268, 3.078], [4.609, 1.426, 7.045], [9.418, 2.268, 0.144], [3.025, 9.616, 0.814], [2.14, 6.405, 2.577]], "Ta": [[5.095, 0.775, 10.035], [0.821, 4.514, 9.462], [4.6, 8.761, 6.328], [5.245, 2.683, 4.101], [0.882, 9.389, 6.523], [5.808, 10.345, 3.066]]}}, "run_times": ["a learned potential's quench at 7 K/ps in LAMMPS, 4 melts to a run, 4 runs (396 to 402 atoms): 3,632 to 4,669 s each on 4 vCPUs (AMD EPYC).", "a learned potential's quench of 6 small cells in LAMMPS (83 atoms): 229 s on 4 vCPUs (AMD EPYC).", "r²SCAN relaxation, 6 runs (78 to 83 atoms): 28 to 48 s each on 16 vCPUs (AMD EPYC).", "r²SCAN single point, 6 runs (78 to 83 atoms): 5 to 16 s each on 16 vCPUs (AMD EPYC, Intel Xeon).", "HSE06 single point, 6 runs (78 to 83 atoms): 12 to 32 s each on 16 vCPUs (AMD EPYC, Intel Xeon)."]}